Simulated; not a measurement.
{"material": "Cmcm Ta₃N₅(001) on I4₁/amd TiO₂(101)", "family": "junctions of semiconductors and insulators", "design": {"substrate": "TiO2 I4_1/amd", "film": "Ta3N5", "fit": 1}, "method": "One abrupt interface between two stoichiometric slabs in vacuum, at 0 K, with the film strained to the substrate. Indices are on the axes of each space group's standard setting. Each crystal was relaxed beforehand in r²SCAN+rVV10 in VASP. The learned potential PET-MAD ranked its faces and endings, and with D3 chose the arrangement, and but for magnetic metals and some other magnets set the film's thinning and inner displacements and each slab's far face, which DFT holds as they are. r²SCAN+rVV10 in our DFT code (PAW, 480 eV, dipole correction) relaxed up to 6 Å on each side of the interface, and the same atoms of each slab alone, for up to three pairs of endings. The values are those of the pair with the highest work of separation less the cost of its two cuts, which is the potential's less what the bare slabs gain in DFT. Band edges are those of the unstrained bulk crystals in HSE06, plus any spin–orbit shift from r²SCAN in VASP, lined up by the atoms' potentials in each slab's middle, and followed to the interface along any field there.", "check_against_measurements": {"summary": "The valence offsets were compared with published measurements on 103 pairs, whatever face was measured, and the conduction offsets on 40, many of them derived from measured gaps. They were 0.91 and 0.93 eV off (root mean square). Half of the valence offsets were within 0.38 eV, but 19 missed by over 1 eV, and the worst by 3.9 eV. Sorted afterwards, those with a face that is said to be made neutral by a partly filled plane, or with a warning of a field, did no better than predicting no change, and those with a gap of over 6 eV were about 1.2 eV off. The work and the dipole are unchecked. About a fifth of the library was added after this comparison: most of its magnets, ordered alloys and semimetals, every crystal of over 24 atoms, and those with Pr, Nd or a noble gas.", "properties": {"valence offset": {"bar": "missed, with a mean error in a change of 0.92 eV, against a bar of 0.35 and 1.76 for predicting no change", "least_change_taken_as_resolved": "0.95 eV"}, "conduction offset": {"bar": "missed, with a mean error in a change of 0.70 eV, against a bar of 0.35 and 1.42 for predicting no change", "least_change_taken_as_resolved": "0.95 eV"}}}, "known_limit": "Our DFT code often warns that a k-mesh, which is shifted off Γ, lacks the crystal's symmetry. For 107 bulk crystals with that warning, the HSE06 gaps were within 0.1 eV of VASP's. Its effect on the slabs is untested.", "warnings": ["Nothing tests how far the two crystals would react in time, or whether this interface could be grown. Other faces, endings or oxygen contents can give very different values."], "substrate": {"formula": "TiO2", "space_group": "I4_1/amd", "lattice_lengths_A": [3.785, 3.785, 9.516], "face": "(101)", "cells_in_the_ending": 1, "outer_planes_before_relaxing": "O, TiO at 0.8 Å, TiO at 1.5 Å, O at 2.3 Å", "on_the_relaxed_bare_face": "each element's outermost atom lies at a depth of 0.0 Å for O and 0.8 Å for Ti", "hse06_gap_eV": 3.59, "r2scan_rvv10_gap_without_spin_orbit_coupling_eV": 2.48, "spin_orbit_coupling_included": false, "bare_ionisation_energy_eV": 8.53, "bare_electron_affinity_eV": 4.94}, "film": {"formula": "Ta3N5", "space_group": "Cmcm", "lattice_lengths_A": [3.874, 10.24, 10.272], "face": "(001)", "cells_in_the_ending": 1, "outer_planes_before_relaxing": "TaN, N at 0.6 Å, TaN at 2.0 Å", "on_the_relaxed_bare_face": "each element's outermost atom lies at a depth of 0.0 Å for N and 0.3 Å for Ta", "note": "The lattice lengths are the unstrained crystal's, and the bare levels the strained film's.", "hse06_gap_eV": 2.24, "r2scan_rvv10_gap_without_spin_orbit_coupling_eV": 1.58, "spin_orbit_coupling_included": true, "bare_ionisation_energy_eV": 5.64, "bare_electron_affinity_eV": 3.41}, "fit": "1 cell of Ta₃N₅(001) on 1 of TiO₂(101), with [100] along [010], in 19.4 Å² and 76 atoms; the film is strained by +0.0% and −2.3% in the plane and +1.1% along its normal", "values": {"valence_offset_eV": 1.87, "conduction_offset_eV": 0.51, "work_of_separation_J_per_m2": 1.71, "shortest_distance_across_A": 2.06, "interface_dipole_eV": -1.02, "alignment": "staggered (type II), with the lower conduction edge in TiO₂ and the higher valence edge in Ta₃N₅"}, "standard_errors": {}, "definitions": {"valence_offset_eV": "The film's valence edge less the substrate's.", "conduction_offset_eV": "The film's conduction edge less the substrate's.", "work_of_separation_J_per_m2": "The energy to part the interface into two relaxed slabs, with the film still strained.", "shortest_distance_across_A": "The shortest distance between an atom of the substrate and one of the film.", "interface_dipole_eV": "How far joining raises the film's levels against the substrate's, from where a common vacuum level puts them."}, "search": ["the learned potential PET-MAD, with D3's dispersion, relaxed 32 placings, and has a work of separation of 1.69 J/m² for this one", "TiO₂ ends, before relaxing and in one cell of its face, in O, TiO at 0.8 Å, TiO at 1.5 Å, O at 2.3 Å", "Ta₃N₅ ends, before relaxing and in one cell of its face, in TaN, N at 0.6 Å, TaN at 2.0 Å"], "other_endings": [], "bonding": "shortest distance across 2.06 Å (N–Ti, the film's atom first); contacts within 1.17 times their covalent radii and 0.7 Å of both atoms' shortest: N–Ti 5.2 per nm² at 2.06 Å, Ta–O 10.3 per nm² at 2.16–2.47 Å", "structure": {"cell_A": [[3.785, 0.0, 0.0], [-1.893, 5.121, 0.0], [0.0, 0.0, 60.48]], "symbols": "O Ti O O Ti O O Ti O O Ti O O Ti O O Ti O O Ti O O Ti O O Ti O O Ti O O Ti O O Ti O Ta N N Ta N N N Ta Ta N N Ta N N N Ta Ta N N Ta N N N Ta Ta N N Ta N N N Ta Ta N N Ta N N N Ta", "substrate_atoms": 36, "positions_from_the_learned_potential_A": [[-0.0, 0.95, 7.16], [-0.0, 2.56, 8.01], [1.89, 3.06, 7.79], [-0.0, 4.52, 8.56], [1.88, 4.89, 8.58], [-0.0, 1.63, 9.52], [1.89, 4.5, 10.62], [0.0, 1.14, 11.42], [1.89, 1.54, 11.54], [-0.0, 3.02, 12.1], [1.89, 3.39, 12.24], [-0.0, 0.11, 12.98], [1.89, 3.05, 14.15], [1.89, 4.9, 14.88], [1.89, 0.14, 15.03], [-0.0, 1.62, 15.62], [1.89, 1.99, 15.76], [1.89, 3.83, 16.5], [1.89, 1.65, 17.67], [1.89, 3.5, 18.4], [0.0, 3.86, 18.55], [-0.0, 0.22, 19.13], [1.89, 0.59, 19.28], [1.89, 2.43, 20.01], [1.89, 0.25, 21.18], [1.89, 2.1, 21.92], [-0.01, 2.47, 22.08], [1.89, 3.94, 22.69], [-0.01, 4.3, 22.81], [1.85, 1.04, 23.5], [0.04, 4.04, 24.77], [1.9, 0.77, 25.36], [-0.03, 1.31, 25.5], [1.88, 2.54, 26.57], [-0.03, 3.01, 26.56], [-0.13, 4.92, 27.0], [1.88, 1.34, 53.02], [-0.01, 1.93, 53.32], [-0.01, 4.69, 52.56], [-0.01, 3.15, 51.44], [1.88, 2.36, 51.33], [-0.01, 4.53, 49.91], [-0.01, 1.88, 49.51], [1.88, 1.25, 49.3], [-0.01, 3.62, 48.09], [1.88, 3.0, 47.94], [1.88, 0.35, 47.47], [1.88, 1.87, 46.11], [-0.01, 2.59, 46.11], [1.88, 0.35, 44.75], [1.88, 3.0, 44.29], [-0.01, 3.62, 44.13], [1.88, 1.23, 42.9], [-0.01, 1.86, 42.75], [-0.02, 4.51, 42.28], [-0.01, 2.99, 40.92], [1.88, 2.26, 40.92], [-0.02, 4.51, 39.56], [-0.01, 1.86, 39.09], [1.88, 1.23, 38.94], [-0.01, 3.62, 37.71], [1.88, 3.0, 37.55], [1.88, 0.35, 37.09], [1.88, 1.87, 35.73], [-0.01, 2.59, 35.73], [1.88, 0.35, 34.37], [1.88, 3.0, 33.9], [-0.01, 3.62, 33.75], [1.88, 1.24, 32.51], [-0.01, 1.88, 32.33], [-0.1, 4.51, 31.94], [0.05, 3.08, 30.45], [1.9, 2.27, 30.44], [0.31, 4.71, 29.48], [0.02, 2.02, 28.41], [1.97, 1.18, 28.63]], "relaxed_positions_A": [[-0.0, 0.95, 7.16], [-0.0, 2.56, 8.01], [1.89, 3.06, 7.79], [-0.0, 4.52, 8.56], [1.88, 4.89, 8.58], [-0.0, 1.63, 9.52], [1.89, 4.5, 10.62], [0.0, 1.14, 11.42], [1.89, 1.54, 11.54], [0.0, 3.02, 12.1], [1.89, 3.39, 12.24], [0.0, 0.11, 12.98], [1.89, 3.05, 14.15], [1.89, 4.9, 14.88], [1.89, 0.14, 15.03], [0.0, 1.62, 15.62], [1.89, 1.99, 15.76], [1.89, 3.83, 16.5], [1.89, 1.65, 17.67], [1.89, 3.5, 18.4], [0.0, 3.86, 18.55], [0.0, 0.22, 19.13], [1.89, 0.59, 19.28], [1.89, 2.43, 20.01], [1.89, 0.25, 21.18], [1.89, 2.1, 21.92], [-0.0, 2.48, 22.07], [1.89, 3.94, 22.69], [-0.0, 4.3, 22.83], [1.87, 1.05, 23.5], [0.02, 4.06, 24.77], [1.89, 0.77, 25.38], [-0.02, 1.31, 25.51], [1.89, 2.56, 26.58], [-0.02, 3.01, 26.59], [-0.06, 4.92, 27.02], [1.89, 1.32, 53.08], [-0.0, 1.91, 53.38], [-0.0, 4.67, 52.62], [-0.0, 3.13, 51.5], [1.89, 2.35, 51.4], [-0.0, 4.51, 49.97], [-0.0, 1.86, 49.57], [1.89, 1.23, 49.36], [-0.0, 3.61, 48.15], [1.89, 2.98, 48.0], [1.89, 0.33, 47.53], [1.89, 1.85, 46.17], [-0.0, 2.57, 46.17], [1.89, 0.33, 44.81], [1.89, 2.98, 44.35], [-0.0, 3.61, 44.19], [1.89, 1.21, 42.96], [-0.0, 1.84, 42.81], [-0.0, 4.49, 42.34], [-0.0, 2.97, 40.98], [1.89, 2.24, 40.98], [-0.0, 4.49, 39.62], [-0.0, 1.84, 39.16], [1.89, 1.21, 39.0], [-0.0, 3.61, 37.77], [1.89, 2.98, 37.62], [1.89, 0.33, 37.15], [1.89, 1.85, 35.79], [-0.0, 2.57, 35.79], [1.89, 0.33, 34.43], [1.89, 2.98, 33.97], [-0.0, 3.61, 33.81], [1.89, 1.23, 32.59], [0.0, 1.85, 32.36], [-0.05, 4.49, 32.02], [0.03, 3.13, 30.52], [1.9, 2.33, 30.43], [0.19, 4.73, 29.52], [0.01, 2.01, 28.39], [1.94, 1.22, 28.65]], "largest_force_eV_per_A": 0.06}, "run_times": ["structure search with the learned potential PET-MAD and D3 (76 atoms): 147 s on 16 vCPUs (AMD EPYC).", "r²SCAN+rVV10 potentials and edges of a bulk crystal in our DFT code, 2 runs (6 to 16 atoms): 6 to 7 s each on 16 vCPUs (AMD EPYC, Intel Xeon).", "HSE06 band edges of a bulk crystal in our DFT code, 2 runs (6 to 16 atoms): 8 to 13 s each on 16 vCPUs (AMD EPYC).", "r²SCAN+rVV10 relaxation of a slab in our DFT code, 3 runs (36 to 76 atoms): 43 to 264 s each on 16 vCPUs (AMD EPYC).", "r²SCAN+rVV10 single point of a slab in our DFT code, 3 runs (36 to 76 atoms): 23 to 62 s each on 16 vCPUs (AMD EPYC, Intel Xeon)."]}